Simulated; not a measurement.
{"material": "I-42d AgAlS₂(101) on I4/mmm K₂MgH₄(001)", "family": "junctions of semiconductors and insulators", "design": {"substrate": "K2MgH4", "film": "AgAlS2", "fit": 1}, "method": "One abrupt interface between two stoichiometric slabs in vacuum, at 0 K, with the film strained to the substrate. Indices are on the axes of each space group's standard setting. Each crystal was relaxed beforehand in r²SCAN+rVV10 in VASP. The learned potential PET-MAD ranked its faces and endings, and with D3 chose the arrangement, and but for magnetic metals and some other magnets set the film's thinning and inner displacements and each slab's far face, which DFT holds as they are. r²SCAN+rVV10 in our DFT code (PAW, 480 eV, dipole correction) relaxed up to 6 Å on each side of the interface, and the same atoms of each slab alone, for up to three pairs of endings. The values are those of the pair with the highest work of separation less the cost of its two cuts, which is the potential's less what the bare slabs gain in DFT. Band edges are those of the unstrained bulk crystals in HSE06, plus any spin–orbit shift from r²SCAN in VASP, lined up by the atoms' potentials in each slab's middle, and followed to the interface along any field there.", "check_against_measurements": {"summary": "The valence offsets were compared with published measurements on 103 pairs, whatever face was measured, and the conduction offsets on 40, many of them derived from measured gaps. They were 0.91 and 0.93 eV off (root mean square). Half of the valence offsets were within 0.38 eV, but 19 missed by over 1 eV, and the worst by 3.9 eV. Sorted afterwards, those with a face that is said to be made neutral by a partly filled plane, or with a warning of a field, did no better than predicting no change, and those with a gap of over 6 eV were about 1.2 eV off. The work and the dipole are unchecked. About a fifth of the library was added after this comparison: most of its magnets, ordered alloys and semimetals, every crystal of over 24 atoms, and those with Pr, Nd or a noble gas.", "properties": {"valence offset": {"bar": "missed, with a mean error in a change of 0.92 eV, against a bar of 0.35 and 1.76 for predicting no change", "least_change_taken_as_resolved": "0.95 eV"}, "conduction offset": {"bar": "missed, with a mean error in a change of 0.70 eV, against a bar of 0.35 and 1.42 for predicting no change", "least_change_taken_as_resolved": "0.95 eV"}}}, "known_limit": "Our DFT code often warns that a k-mesh, which is shifted off Γ, lacks the crystal's symmetry. For 107 bulk crystals with that warning, the HSE06 gaps were within 0.1 eV of VASP's. Its effect on the slabs is untested.", "warnings": ["Nothing tests how far the two crystals would react in time, or whether this interface could be grown. Other faces, endings or oxygen contents can give very different values."], "caution": "Some of these results are doubtful; see the notes after them.", "substrate": {"formula": "K2MgH4", "space_group": "I4/mmm", "lattice_lengths_A": [3.986, 3.986, 13.451], "face": "(001)", "cells_in_the_ending": 1, "outer_planes_before_relaxing": "KH, MgH₂ at 2.0 Å", "on_the_relaxed_bare_face": "each element's outermost atom lies at a depth of 0.0 Å for H, 0.0 Å for K and 2.0 Å for Mg", "hse06_gap_eV": 4.6, "r2scan_rvv10_gap_without_spin_orbit_coupling_eV": 4.06, "spin_orbit_coupling_included": false, "bare_ionisation_energy_eV": 4.19, "bare_electron_affinity_eV": -0.42}, "film": {"formula": "AgAlS2", "space_group": "I-42d", "lattice_lengths_A": [5.707, 5.707, 10.278], "face": "(101)", "cells_in_the_ending": 1, "outer_planes_before_relaxing": "S, Al at 0.4 Å, S at 1.0 Å, Al at 1.7 Å", "on_the_relaxed_bare_face": "each element's outermost atom lies at a depth of 0.0 Å for S, 1.0 Å for Al and 3.0 Å for Ag", "note": "The lattice lengths are the unstrained crystal's, and the bare levels the strained film's.", "hse06_gap_eV": 3.19, "r2scan_rvv10_gap_without_spin_orbit_coupling_eV": 2.51, "spin_orbit_coupling_included": true, "bare_ionisation_energy_eV": 6.88, "bare_electron_affinity_eV": 3.69}, "fit": "2 cells of AgAlS₂(101) on 4 of K₂MgH₄(001), with [010] along [1-10], in 63.6 Å² and 148 atoms; the film is strained by −1.2% and −4.1% in the plane and +2.8% along its normal", "values": {"valence_offset_eV": -0.13, "conduction_offset_eV": -1.54, "work_of_separation_J_per_m2": 0.68, "shortest_distance_across_A": 1.62, "interface_dipole_eV": 2.57, "alignment": "between types I and II, as the two valence edges are nearly level"}, "standard_errors": {}, "definitions": {"valence_offset_eV": "The film's valence edge less the substrate's.", "conduction_offset_eV": "The film's conduction edge less the substrate's.", "work_of_separation_J_per_m2": "The energy to part the interface into two relaxed slabs, with the film still strained.", "shortest_distance_across_A": "The shortest distance between an atom of the substrate and one of the film.", "interface_dipole_eV": "How far joining raises the film's levels against the substrate's, from where a common vacuum level puts them."}, "search": ["the learned potential PET-MAD, with D3's dispersion, relaxed 32 placings of 2 pairs of endings, and has a work of separation of 0.71 J/m² for this one", "K₂MgH₄ ends, before relaxing and in one cell of its face, in KH, MgH₂ at 2.0 Å", "AgAlS₂ ends, before relaxing and in one cell of its face, in S, Al at 0.4 Å, S at 1.0 Å, Al at 1.7 Å"], "other_endings": ["in the same DFT with AgAlS₂ ending in Ag, S at 0.6 Å, Ag at 1.2 Å, S at 2.1 Å, which ranks 0.06 J/m² behind: valence offset +0.01 eV, conduction offset −1.41 eV, dipole +2.39 eV and work of separation 0.61 J/m², with a bare ionisation energy of 6.58 eV for AgAlS₂ and Ag–H nearest across (its joined cell's furthest atom, of Ag, moved 1.31 Å; less sure, for a rearranged joined cell)"], "bonding": "shortest distance across 1.62 Å (Al–H, the film's atom first); contacts within 1.17 times their covalent radii and 0.7 Å of both atoms' shortest: Al–H 1.6 per nm² at 1.62 Å, S–K 7.9 per nm² at 3.17–3.50 Å", "structure": {"cell_A": [[3.986, 3.986, 0.0], [-7.972, 7.972, 0.0], [0.0, 0.0, 53.76]], "symbols": "H K Mg H H K H H K Mg H H K H H K Mg H H K H H K Mg H H K H H K Mg H H K H H K Mg H H K H H K Mg H H K H H K Mg H H K H H K Mg H H K H H K Mg H H K H H K Mg H H K H H K Mg H H K H Ag S Ag S Al S Al S Ag S Ag S Al S Al S Ag S Ag S Al S Al S Ag S Ag S Al S Al S Ag S Ag S Al S Al S Ag S Ag S Al S Al S Ag S Ag S Al S Al S Ag S Ag S Al S Al S", "substrate_atoms": 84, "positions_from_the_learned_potential_A": [[-0.01, 7.97, 7.31], [-2.0, 5.97, 7.35], [-0.0, 7.97, 9.29], [-2.0, 3.99, 9.3], [-3.98, 5.98, 9.31], [-2.0, 5.98, 11.22], [-0.0, 7.97, 11.29], [-1.99, 5.98, 13.99], [-3.99, 3.99, 14.04], [-1.99, 5.98, 15.99], [-3.99, 5.98, 15.99], [-1.99, 3.99, 15.99], [-3.99, 3.99, 17.94], [-1.99, 5.98, 17.99], [-3.97, 3.98, 20.65], [-1.97, 5.99, 20.77], [-3.95, 4.0, 22.67], [-1.97, 3.99, 22.6], [-3.97, 6.0, 22.6], [-1.94, 6.02, 24.68], [-3.94, 4.04, 24.56], [-3.99, 7.97, 7.31], [-2.0, 9.96, 7.35], [-3.99, 7.97, 9.29], [-2.0, 7.98, 9.3], [-3.98, 9.97, 9.31], [-2.0, 9.96, 11.22], [-3.99, 7.97, 11.29], [-5.98, 5.98, 13.99], [-3.99, 7.97, 14.04], [-5.98, 5.98, 15.99], [-3.99, 9.97, 15.99], [-1.99, 7.97, 15.99], [-3.99, 7.97, 17.94], [-5.98, 5.98, 17.99], [-4.03, 8.04, 20.72], [-5.93, 5.94, 20.78], [-3.96, 7.96, 22.73], [-1.97, 7.98, 22.61], [-3.99, 10.04, 22.75], [-1.87, 9.81, 24.88], [-3.93, 7.97, 24.59], [3.98, 3.98, 7.31], [-5.98, 9.96, 7.35], [3.98, 3.99, 9.29], [-5.98, 7.98, 9.3], [0.0, 1.99, 9.31], [1.99, 1.99, 11.22], [3.98, 3.98, 11.29], [1.99, 1.99, 13.99], [0.0, 0.0, 14.04], [1.99, 1.99, 15.99], [0.0, 1.99, 15.99], [-5.98, 7.97, 15.99], [0.0, 0.0, 17.94], [1.99, 1.99, 17.99], [-3.97, 11.94, 20.58], [-5.97, 9.96, 20.76], [-3.98, 11.95, 22.46], [-6.05, 7.98, 22.75], [0.02, 1.9, 22.73], [1.95, 1.98, 24.8], [2.96, 3.86, 26.18], [-0.01, 3.98, 7.31], [1.99, 5.97, 7.35], [-0.0, 3.99, 9.29], [1.99, 3.99, 9.3], [0.0, 5.98, 9.31], [1.99, 5.98, 11.22], [-0.0, 3.98, 11.29], [-1.99, 1.99, 13.99], [0.0, 3.99, 14.04], [-1.99, 1.99, 15.99], [0.0, 5.98, 15.99], [1.99, 3.99, 15.99], [0.0, 3.99, 17.94], [-1.99, 1.99, 17.99], [0.07, 3.92, 20.71], [-2.01, 2.02, 20.78], [0.0, 3.99, 22.72], [2.08, 3.97, 22.73], [0.03, 5.98, 22.63], [1.86, 6.09, 24.9], [0.0, 3.94, 24.58], [0.93, 3.36, 45.94], [3.21, 3.58, 46.45], [-5.12, 9.39, 45.28], [-0.84, 2.62, 44.55], [3.45, 4.36, 44.39], [-6.4, 8.03, 43.63], [-2.01, 9.92, 42.93], [2.18, 3.74, 42.59], [-5.58, 9.35, 41.62], [-3.1, 9.39, 41.04], [2.84, 4.92, 40.46], [-6.77, 8.69, 39.51], [-2.6, 10.48, 39.14], [1.49, 4.14, 38.47], [1.86, 2.04, 37.82], [-3.92, 9.83, 37.45], [2.29, 5.49, 36.49], [0.78, 1.53, 35.91], [-3.25, 11.02, 35.33], [1.09, 4.82, 34.38], [1.27, 2.62, 34.01], [-4.6, 10.23, 33.35], [-4.24, 8.13, 32.69], [-0.05, 1.93, 32.32], [-3.75, 11.52, 31.33], [-5.27, 7.57, 30.77], [0.52, 3.01, 30.13], [-5.04, 10.86, 29.29], [-4.85, 8.67, 28.83], [-0.69, 2.4, 28.01], [3.66, 4.2, 27.6], [-6.13, 7.92, 27.2], [-5.05, 5.36, 45.94], [-2.77, 5.57, 46.45], [-3.13, 3.41, 45.28], [-2.83, 8.6, 44.55], [-2.53, 6.35, 44.39], [-0.42, 6.04, 43.63], [-0.01, 3.95, 42.93], [-3.79, 5.74, 42.59], [0.4, 7.36, 41.62], [-1.1, 3.41, 41.04], [-3.14, 6.92, 40.46], [-0.79, 6.7, 39.51], [-0.61, 4.5, 39.14], [-4.49, 6.13, 38.47], [-0.14, 8.02, 37.82], [-1.93, 3.85, 37.45], [-3.69, 7.48, 36.49], [-1.22, 7.51, 35.91], [-1.26, 5.04, 35.33], [-4.89, 6.81, 34.38], [-0.72, 8.6, 34.01], [-2.61, 4.25, 33.35], [1.74, 6.14, 32.69], [-2.05, 7.89, 32.33], [-1.76, 5.59, 31.26], [0.72, 5.52, 30.79], [-1.66, 9.1, 30.18], [-3.21, 4.79, 29.37], [1.28, 6.6, 28.88], [-2.75, 8.37, 28.02], [-1.99, 6.38, 28.49], [-0.2, 5.84, 27.4]], "relaxed_positions_A": [[-0.01, 7.97, 7.31], [-2.0, 5.97, 7.35], [-0.0, 7.97, 9.29], [-2.0, 3.99, 9.3], [-3.98, 5.98, 9.31], [-2.0, 5.98, 11.22], [-0.0, 7.97, 11.29], [-1.99, 5.98, 13.99], [-3.99, 3.99, 14.04], [-1.99, 5.98, 15.99], [-3.99, 5.98, 15.99], [-1.99, 3.99, 15.99], [-3.99, 3.99, 17.94], [-1.99, 5.98, 17.99], [-3.96, 3.99, 20.66], [-1.97, 5.99, 20.75], [-3.95, 4.01, 22.66], [-1.96, 3.99, 22.62], [-3.97, 6.0, 22.62], [-1.93, 6.0, 24.65], [-3.92, 4.05, 24.58], [-3.99, 7.97, 7.31], [-2.0, 9.96, 7.35], [-3.99, 7.97, 9.29], [-2.0, 7.98, 9.3], [-3.98, 9.97, 9.31], [-2.0, 9.96, 11.22], [-3.99, 7.97, 11.29], [-5.98, 5.98, 13.99], [-3.99, 7.97, 14.04], [-5.98, 5.98, 15.99], [-3.99, 9.97, 15.99], [-1.99, 7.97, 15.99], [-3.99, 7.97, 17.94], [-5.98, 5.98, 17.99], [-4.03, 8.04, 20.73], [-5.93, 5.95, 20.75], [-3.96, 7.97, 22.73], [-1.97, 7.99, 22.64], [-3.99, 10.04, 22.79], [-1.85, 9.82, 24.86], [-3.92, 7.96, 24.61], [3.98, 3.98, 7.31], [-5.98, 9.96, 7.35], [3.98, 3.99, 9.29], [-5.98, 7.98, 9.3], [0.0, 1.99, 9.31], [1.99, 1.99, 11.22], [3.98, 3.98, 11.29], [1.99, 1.99, 13.99], [0.0, 0.0, 14.04], [1.99, 1.99, 15.99], [0.0, 1.99, 15.99], [-5.98, 7.97, 15.99], [0.0, 0.0, 17.94], [1.99, 1.99, 17.99], [-3.97, 11.94, 20.59], [-5.97, 9.96, 20.74], [-3.98, 11.95, 22.46], [-6.05, 7.97, 22.79], [0.02, 1.9, 22.76], [1.96, 1.97, 24.78], [2.95, 3.87, 26.21], [-0.01, 3.98, 7.31], [1.99, 5.97, 7.35], [-0.0, 3.99, 9.29], [1.99, 3.99, 9.3], [0.0, 5.98, 9.31], [1.99, 5.98, 11.22], [-0.0, 3.98, 11.29], [-1.99, 1.99, 13.99], [0.0, 3.99, 14.04], [-1.99, 1.99, 15.99], [0.0, 5.98, 15.99], [1.99, 3.99, 15.99], [0.0, 3.99, 17.94], [-1.99, 1.99, 17.99], [0.07, 3.93, 20.72], [-2.01, 2.02, 20.75], [0.01, 3.98, 22.72], [2.08, 3.97, 22.75], [0.03, 5.98, 22.65], [1.87, 6.1, 24.85], [0.0, 3.94, 24.6], [0.93, 3.36, 45.97], [3.22, 3.58, 46.48], [-5.12, 9.38, 45.31], [-0.84, 2.62, 44.58], [3.45, 4.35, 44.42], [-6.4, 8.03, 43.66], [-2.0, 9.92, 42.96], [2.19, 3.74, 42.62], [-5.58, 9.35, 41.65], [-3.09, 9.39, 41.07], [2.84, 4.92, 40.49], [-6.76, 8.69, 39.54], [-2.6, 10.48, 39.17], [1.49, 4.14, 38.51], [1.86, 2.03, 37.85], [-3.92, 9.83, 37.48], [2.29, 5.48, 36.52], [0.78, 1.53, 35.94], [-3.25, 11.02, 35.36], [1.09, 4.81, 34.41], [1.27, 2.62, 34.04], [-4.6, 10.23, 33.38], [-4.23, 8.13, 32.72], [-0.05, 1.93, 32.36], [-3.75, 11.52, 31.33], [-5.26, 7.59, 30.8], [0.49, 3.01, 30.16], [-5.06, 10.86, 29.31], [-4.85, 8.67, 28.85], [-0.71, 2.4, 28.05], [3.65, 4.2, 27.63], [-6.14, 7.92, 27.23], [-5.05, 5.35, 45.97], [-2.76, 5.57, 46.48], [-3.13, 3.4, 45.31], [-2.83, 8.6, 44.58], [-2.53, 6.35, 44.42], [-0.42, 6.04, 43.66], [-0.01, 3.94, 42.96], [-3.79, 5.73, 42.62], [0.4, 7.35, 41.65], [-1.1, 3.41, 41.07], [-3.14, 6.92, 40.49], [-0.78, 6.69, 39.54], [-0.61, 4.5, 39.17], [-4.49, 6.13, 38.51], [-0.13, 8.01, 37.85], [-1.93, 3.85, 37.48], [-3.68, 7.48, 36.52], [-1.21, 7.51, 35.94], [-1.26, 5.04, 35.36], [-4.88, 6.81, 34.41], [-0.72, 8.6, 34.04], [-2.61, 4.25, 33.38], [1.74, 6.13, 32.72], [-2.04, 7.88, 32.37], [-1.77, 5.54, 31.3], [0.71, 5.54, 30.83], [-1.69, 9.13, 30.22], [-3.22, 4.8, 29.39], [1.25, 6.6, 28.9], [-2.75, 8.37, 28.06], [-2.01, 6.36, 28.45], [-0.2, 5.83, 27.4]], "largest_force_eV_per_A": 0.067}, "notes_on_the_results": {"warnings": ["The joined cell has rearranged, moving an atom of H in K₂MgH₄ by 1.8 Å, and another search could end elsewhere.", "The crystals have begun to react or mix, and the values include that. These atoms have lost at least half of their shortest bonds to their own crystal, and are bonded to the other: 1 H of K₂MgH₄ (from Mg to Al)."]}, "run_times": ["structure search with the learned potential PET-MAD and D3 (148 atoms): 280 s on 16 vCPUs (AMD EPYC).", "r²SCAN+rVV10 potentials and edges of a bulk crystal in our DFT code, 2 runs (7 to 8 atoms): 5 s each on 16 vCPUs (AMD EPYC).", "HSE06 band edges of a bulk crystal in our DFT code, 2 runs (7 to 8 atoms): 7 to 9 s each on 16 vCPUs (AMD EPYC).", "r²SCAN+rVV10 relaxation of a slab in our DFT code, 5 runs (64 to 148 atoms): 58 to 280 s each on 16 vCPUs (Intel Xeon).", "r²SCAN+rVV10 single point of a slab in our DFT code, 5 runs (64 to 148 atoms): 26 to 106 s each on 16 vCPUs (Intel Xeon)."]}